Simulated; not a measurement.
{"material": "P-3m1 SnSe₂(0001) on Cmcm BaZnOS(001)", "family": "junctions of semiconductors and insulators", "design": {"substrate": "BaZnOS", "film": "SnSe2", "fit": 1}, "method": "One abrupt interface between two stoichiometric slabs in vacuum, at 0 K, with the film strained to the substrate. Indices are on the axes of each space group's standard setting. Each crystal was relaxed beforehand in r²SCAN+rVV10 in VASP. The learned potential PET-MAD ranked its faces and endings, and with D3 chose the arrangement, and but for magnetic metals and some other magnets set the film's thinning and inner displacements and each slab's far face, which DFT holds as they are. r²SCAN+rVV10 in our DFT code (PAW, 480 eV, dipole correction) relaxed up to 6 Å on each side of the interface, and the same atoms of each slab alone, for up to three pairs of endings. The values are those of the pair with the highest work of separation less the cost of its two cuts, which is the potential's less what the bare slabs gain in DFT. Band edges are those of the unstrained bulk crystals in HSE06, plus any spin–orbit shift from r²SCAN in VASP, lined up by the atoms' potentials in each slab's middle, and followed to the interface along any field there.", "check_against_measurements": {"summary": "The valence offsets were compared with published measurements on 103 pairs, whatever face was measured, and the conduction offsets on 40, many of them derived from measured gaps. They were 0.91 and 0.93 eV off (root mean square). Half of the valence offsets were within 0.38 eV, but 19 missed by over 1 eV, and the worst by 3.9 eV. Sorted afterwards, those with a face that is said to be made neutral by a partly filled plane, or with a warning of a field, did no better than predicting no change, and those with a gap of over 6 eV were about 1.2 eV off. The work and the dipole are unchecked. About a fifth of the library was added after this comparison: most of its magnets, ordered alloys and semimetals, every crystal of over 24 atoms, and those with Pr, Nd or a noble gas.", "properties": {"valence offset": {"bar": "missed, with a mean error in a change of 0.92 eV, against a bar of 0.35 and 1.76 for predicting no change", "least_change_taken_as_resolved": "0.95 eV"}, "conduction offset": {"bar": "missed, with a mean error in a change of 0.70 eV, against a bar of 0.35 and 1.42 for predicting no change", "least_change_taken_as_resolved": "0.95 eV"}}}, "known_limit": "Our DFT code often warns that a k-mesh, which is shifted off Γ, lacks the crystal's symmetry. For 107 bulk crystals with that warning, the HSE06 gaps were within 0.1 eV of VASP's. Its effect on the slabs is untested.", "warnings": ["Nothing tests how far the two crystals would react in time, or whether this interface could be grown. Other faces, endings or oxygen contents can give very different values."], "caution": "Some of these results are doubtful; see the notes after them.", "substrate": {"formula": "BaZnOS", "space_group": "Cmcm", "lattice_lengths_A": [3.932, 12.838, 6.094], "face": "(001)", "cells_in_the_ending": 2, "outer_planes_before_relaxing": "BaZnS, O₂ at 1.5 Å", "on_the_relaxed_bare_face": "each element's outermost atom lies at a depth of 0.0 Å for S, 0.6 Å for Ba, 0.6 Å for Zn and 1.7 Å for O", "hse06_gap_eV": 3.38, "r2scan_rvv10_gap_without_spin_orbit_coupling_eV": 2.62, "spin_orbit_coupling_included": true, "bare_ionisation_energy_eV": 4.81, "bare_electron_affinity_eV": 1.43}, "film": {"formula": "SnSe2", "space_group": "P-3m1", "lattice_lengths_A": [3.835, 3.835, 6.22], "face": "(0001)", "cells_in_the_ending": 1, "outer_planes_before_relaxing": "Se, Sn at 1.6 Å", "on_the_relaxed_bare_face": "each element's outermost atom lies at a depth of 0.0 Å for Se and 1.6 Å for Sn", "note": "The lattice lengths are the unstrained crystal's, and the bare levels the strained film's.", "hse06_gap_eV": 1.27, "r2scan_rvv10_gap_without_spin_orbit_coupling_eV": 0.89, "spin_orbit_coupling_included": true, "bare_ionisation_energy_eV": 6.42, "bare_electron_affinity_eV": 5.15}, "fit": "4 cells of SnSe₂(0001) on 2 of BaZnOS(001), with [11-20] along [100], in 50.5 Å² and 96 atoms; the film is strained by +2.5% and −3.4% in the plane and +0.8% along its normal", "values": {"valence_offset_eV": -0.54, "conduction_offset_eV": -2.65, "work_of_separation_J_per_m2": 0.3, "shortest_distance_across_A": 3.36, "interface_dipole_eV": 1.07, "alignment": "staggered (type II), with the lower conduction edge in SnSe₂ and the higher valence edge in BaZnOS"}, "standard_errors": {}, "definitions": {"valence_offset_eV": "The film's valence edge less the substrate's.", "conduction_offset_eV": "The film's conduction edge less the substrate's.", "work_of_separation_J_per_m2": "The energy to part the interface into two relaxed slabs, with the film still strained.", "shortest_distance_across_A": "The shortest distance between an atom of the substrate and one of the film.", "interface_dipole_eV": "How far joining raises the film's levels against the substrate's, from where a common vacuum level puts them."}, "search": ["the learned potential PET-MAD, with D3's dispersion, relaxed 32 placings, and has a work of separation of 0.47 J/m² for this one", "BaZnOS(001) is made neutral by a partly filled outer plane, and ends, before relaxing and in 2 cells of its face, in BaZnS, O₂ at 1.5 Å", "SnSe₂ ends, before relaxing and in one cell of its face, in Se, Sn at 1.6 Å"], "other_endings": [], "bonding": "shortest distance across 3.36 Å (Se–S, the film's atom first); contacts within 1.17 times their covalent radii and 0.7 Å of both atoms' shortest: Se–Ba 5.9 per nm² at 3.65–3.76 Å", "structure": {"cell_A": [[3.932, 0.0, 0.0], [0.0, 12.838, 0.0], [0.0, 0.0, 57.6]], "symbols": "Ba Zn S O O Ba Zn S Ba Zn S O O Ba Zn S Ba Zn S O O Ba Zn S Ba Zn S O O Ba Zn S Ba Zn S O O Ba Zn S Ba Zn S O O Ba Zn S Se Sn Se Se Sn Se Se Sn Se Se Sn Se Se Sn Se Se Sn Se Se Sn Se Se Sn Se Se Sn Se Se Sn Se Se Sn Se Se Sn Se Se Sn Se Se Sn Se Se Sn Se Se Sn Se", "substrate_atoms": 48, "positions_from_the_learned_potential_A": [[3.93, 7.71, 7.81], [3.93, 11.32, 7.79], [1.96, 10.24, 7.22], [3.93, 12.43, 9.27], [1.96, 6.51, 8.95], [1.97, 11.47, 10.63], [1.96, 7.62, 10.57], [3.93, 8.87, 10.6], [0.0, 4.92, 10.57], [0.0, 1.18, 10.41], [1.97, 2.44, 10.44], [3.93, 0.07, 12.15], [1.96, 6.35, 12.05], [0.0, 7.79, 13.61], [3.93, 11.57, 13.61], [1.97, 10.35, 13.61], [1.97, 1.37, 13.61], [1.97, 5.16, 13.61], [0.0, 3.94, 13.61], [0.0, 0.0, 15.13], [1.97, 6.42, 15.13], [1.97, 11.47, 16.66], [1.97, 7.68, 16.66], [0.0, 8.9, 16.66], [3.93, 5.05, 16.66], [0.0, 1.26, 16.66], [1.97, 2.48, 16.66], [0.0, 0.0, 18.18], [1.97, 6.42, 18.18], [0.0, 7.79, 19.7], [3.93, 11.57, 19.7], [1.97, 10.35, 19.7], [1.97, 1.37, 19.7], [1.97, 5.16, 19.7], [0.0, 3.94, 19.7], [3.93, 12.83, 21.2], [1.96, 6.52, 21.12], [1.97, 11.41, 22.8], [1.97, 7.64, 22.88], [0.0, 8.89, 22.82], [0.01, 5.05, 22.68], [0.0, 1.23, 22.76], [1.97, 2.44, 22.71], [0.01, 0.01, 24.3], [1.97, 6.06, 24.0], [1.98, 1.16, 25.65], [1.98, 4.89, 25.43], [0.01, 3.77, 25.78], [1.99, 3.61, 50.38], [0.03, 2.55, 48.81], [0.03, 4.69, 47.22], [1.99, 3.64, 44.18], [0.02, 2.57, 42.6], [0.02, 4.71, 41.02], [1.99, 3.64, 37.91], [0.02, 2.57, 36.33], [0.02, 4.71, 34.75], [1.98, 5.6, 31.66], [0.02, 4.5, 30.16], [0.02, 6.57, 28.43], [0.03, 6.82, 50.38], [1.99, 5.76, 48.81], [1.99, 7.9, 47.22], [0.02, 6.85, 44.18], [1.99, 5.78, 42.6], [1.99, 7.92, 41.02], [0.02, 6.85, 37.91], [1.99, 5.78, 36.33], [1.99, 7.92, 34.75], [0.01, 8.77, 31.54], [1.98, 7.69, 29.97], [1.98, 9.83, 28.34], [1.99, 10.03, 50.38], [0.03, 8.97, 48.81], [0.03, 11.11, 47.22], [1.99, 10.06, 44.18], [0.02, 8.99, 42.6], [0.02, 11.13, 41.02], [1.99, 10.06, 37.91], [0.02, 8.99, 36.33], [0.02, 11.13, 34.75], [1.98, 11.9, 31.56], [0.01, 10.88, 29.92], [0.02, 0.29, 28.52], [0.03, 0.4, 50.38], [1.99, 12.17, 48.81], [1.99, 1.48, 47.22], [0.02, 0.44, 44.18], [1.99, 12.2, 42.6], [1.99, 1.5, 41.02], [0.02, 0.44, 37.91], [1.99, 12.2, 36.33], [1.99, 1.5, 34.75], [0.02, 2.35, 31.79], [1.98, 1.31, 30.26], [1.98, 3.38, 28.64]], "relaxed_positions_A": [[3.93, 7.71, 7.81], [3.93, 11.32, 7.79], [1.96, 10.24, 7.22], [3.93, 12.43, 9.27], [1.96, 6.51, 8.95], [1.97, 11.47, 10.63], [1.96, 7.62, 10.57], [3.93, 8.87, 10.6], [0.0, 4.92, 10.57], [0.0, 1.18, 10.41], [1.97, 2.44, 10.44], [3.93, 0.07, 12.15], [1.96, 6.35, 12.05], [0.0, 7.79, 13.61], [3.93, 11.57, 13.61], [1.97, 10.35, 13.61], [1.97, 1.37, 13.61], [1.97, 5.16, 13.61], [0.0, 3.94, 13.61], [0.0, 0.0, 15.13], [1.97, 6.42, 15.13], [1.97, 11.47, 16.66], [1.97, 7.68, 16.66], [0.0, 8.9, 16.66], [3.93, 5.05, 16.66], [0.0, 1.26, 16.66], [1.97, 2.48, 16.66], [0.0, 0.0, 18.18], [1.97, 6.42, 18.18], [0.0, 7.79, 19.7], [3.93, 11.57, 19.7], [1.97, 10.35, 19.7], [1.97, 1.37, 19.7], [1.97, 5.16, 19.7], [0.0, 3.94, 19.7], [3.93, 12.79, 21.25], [1.97, 6.5, 21.14], [1.97, 11.37, 22.75], [1.97, 7.62, 22.88], [0.0, 8.86, 22.87], [0.0, 5.04, 22.65], [0.0, 1.21, 22.76], [1.97, 2.45, 22.74], [0.0, 0.02, 24.32], [1.97, 6.04, 24.0], [1.97, 1.13, 25.59], [1.97, 4.87, 25.41], [0.01, 3.8, 25.91], [1.98, 3.58, 50.48], [0.02, 2.52, 48.91], [0.02, 4.66, 47.33], [1.98, 3.62, 44.29], [0.01, 2.54, 42.71], [0.01, 4.68, 41.13], [1.98, 3.62, 38.02], [0.01, 2.54, 36.44], [0.01, 4.68, 34.85], [1.98, 5.57, 31.66], [0.01, 4.47, 30.13], [0.01, 6.59, 28.44], [0.02, 6.79, 50.48], [1.98, 5.73, 48.91], [1.98, 7.87, 47.33], [0.01, 6.83, 44.29], [1.98, 5.75, 42.71], [1.98, 7.89, 41.13], [0.01, 6.83, 38.02], [1.98, 5.75, 36.44], [1.98, 7.89, 34.85], [0.01, 8.75, 31.56], [1.98, 7.67, 29.98], [1.98, 9.85, 28.38], [1.98, 10.0, 50.48], [0.02, 8.94, 48.91], [0.02, 11.08, 47.33], [1.98, 10.04, 44.29], [0.01, 8.96, 42.71], [0.01, 11.1, 41.13], [1.98, 10.04, 38.02], [0.01, 8.96, 36.44], [0.01, 11.1, 34.85], [1.98, 11.88, 31.61], [0.01, 10.87, 29.97], [0.01, 0.29, 28.55], [0.02, 0.38, 50.48], [1.98, 12.15, 48.91], [1.98, 1.45, 47.33], [0.01, 0.41, 44.29], [1.98, 12.17, 42.71], [1.98, 1.47, 41.13], [0.01, 0.41, 38.02], [1.98, 12.17, 36.44], [1.98, 1.47, 34.85], [0.01, 2.33, 31.82], [1.98, 1.31, 30.28], [1.98, 3.36, 28.61]], "largest_force_eV_per_A": 0.031}, "notes_on_the_results": {"warnings": ["The slab of BaZnOS carries a field, by which its levels are put 0.12 eV higher at the interface than in its middle. The values are less sure for that.", "BaZnOS's bare levels, and so the dipole, are those of its partly filled plane, and may be far from a real surface's. So may the line-up, where the crystals hardly bond.", "The joined cell has rearranged, moving an atom of Se in SnSe₂ by 2.0 Å, and another search could end elsewhere.", "Alone, the slab of SnSe₂ has rearranged, moving an atom of Se by 2.0 Å, much as in the joined cell. Its bare levels are that slab's, and the work is measured against it."]}, "run_times": ["structure search with the learned potential PET-MAD and D3 (96 atoms): 106 s on 16 vCPUs (AMD EPYC).", "r²SCAN+rVV10 potentials and edges of a bulk crystal in our DFT code, 2 runs (3 to 8 atoms): 5 to 7 s each on 16 vCPUs (Intel Xeon).", "HSE06 band edges of a bulk crystal in our DFT code, 2 runs (3 to 8 atoms): 6 to 10 s each on 16 vCPUs (AMD EPYC).", "r²SCAN+rVV10 relaxation of a slab in our DFT code, 3 runs (48 to 96 atoms): 49 to 367 s each on 16 vCPUs (AMD EPYC, Intel Xeon).", "r²SCAN+rVV10 single point of a slab in our DFT code, 3 runs (48 to 96 atoms): 39 to 158 s each on 16 vCPUs (Intel Xeon)."]}